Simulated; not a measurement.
{"material": "R-3 MnTiO₃(0001) on C2/c ZnSiO₃(100)", "family": "junctions of semiconductors and insulators", "design": {"substrate": "ZnSiO3", "film": "MnTiO3", "fit": 1}, "method": "One abrupt interface between two stoichiometric slabs in vacuum, at 0 K, with the film strained to the substrate. Indices are on the axes of each space group's standard setting. Each crystal was relaxed beforehand in r²SCAN+rVV10 in VASP. The learned potential PET-MAD ranked its faces and endings, and with D3 chose the arrangement, and but for magnetic metals and some other magnets set the film's thinning and inner displacements and each slab's far face, which DFT holds as they are. r²SCAN+rVV10 in our DFT code (PAW, 480 eV, dipole correction) relaxed up to 6 Å on each side of the interface, and the same atoms of each slab alone, for up to three pairs of endings. The values are those of the pair with the highest work of separation less the cost of its two cuts, which is the potential's less what the bare slabs gain in DFT. That pair's bare substrate is then looked up in a table, made once beforehand, of the slabs that this library's calculations relaxed for the same cut of that face. The lowest in the same cell and on the same k-mesh is taken, unless one on another mesh, or in a smaller cell that tiles this one, is clearly lower. Any with more paired anions is passed over. The table's slab is run as it stands, in this cell and on this k-mesh, and here it's 0.21 J/m² lower than the search's own. So the work of separation, the substrate's bare levels and the dipole are that slab's. The bare film is the search's own, and may not be its lowest. The field that carries the joined cell's band edges to the interface is still fitted with the search's own slab. Band edges are those of the unstrained bulk crystals in HSE06, plus any spin–orbit shift, lined up by the atoms' potentials in each slab's middle, and followed to the interface along any field there. The spin–orbit shifts of ZnSiO₃ are from r²SCAN in VASP.", "check_against_measurements": {"summary": "The valence offsets were compared with published measurements on 103 pairs, whatever face was measured, and the conduction offsets on 40, many of them derived from measured gaps. They were 0.91 and 0.93 eV off (root mean square). Half of the valence offsets were within 0.38 eV, but 19 missed by over 1 eV, and the worst by 3.9 eV. Sorted afterwards, those with a face that is said to be made neutral by a partly filled plane, or with a warning of a field, did no better than predicting no change, and those with a gap of over 6 eV were about 1.2 eV off. The work and the dipole are unchecked. About a fifth of the library was added after this comparison: most of its magnets, ordered alloys and semimetals, every crystal of over 24 atoms, and those with Pr, Nd or a noble gas.", "properties": {"valence offset": {"bar": "missed, with a mean error in a change of 0.92 eV, against a bar of 0.35 and 1.76 for predicting no change", "least_change_taken_as_resolved": "0.95 eV"}, "conduction offset": {"bar": "missed, with a mean error in a change of 0.70 eV, against a bar of 0.35 and 1.42 for predicting no change", "least_change_taken_as_resolved": "0.95 eV"}}}, "known_limit": "Our DFT code often warns that a k-mesh, which is shifted off Γ, lacks the crystal's symmetry. For 107 bulk crystals with that warning, the HSE06 gaps were within 0.1 eV of VASP's. Its effect on the slabs is untested.", "warnings": ["HSE06 can miss a magnet's gap by over 1 eV. It makes those of iron(III)'s and chromium(III)'s oxides too wide, and those of manganese(II)'s compounds too narrow.", "Nothing tests how far the two crystals would react in time, or whether this interface could be grown. Other faces, endings or oxygen contents can give very different values."], "caution": "Some of these results are doubtful; see the notes after them.", "substrate": {"formula": "ZnSiO3", "space_group": "C2/c", "lattice_lengths_A": [9.714, 9.108, 5.284], "face": "(100)", "cells_in_the_ending": 1, "outer_planes_before_relaxing": "Zn₂, O₆ at 1.2 Å, Si₂ at 1.8 Å, Si₂ at 2.8 Å (the cut goes through a plane of Zn₄, and leaves it partly filled, with Zn₂)", "on_the_relaxed_bare_face": "each element's outermost atom lies at a depth of 0.0 Å for Zn, 0.3 Å for O and 1.0 Å for Si", "hse06_gap_eV": 5.55, "r2scan_rvv10_gap_without_spin_orbit_coupling_eV": 4.15, "spin_orbit_coupling_included": true, "bare_ionisation_energy_eV": 7.52, "bare_electron_affinity_eV": 1.97}, "film": {"formula": "MnTiO3", "space_group": "R-3", "lattice_lengths_A": [5.113, 5.113, 14.144], "face": "(0001)", "cells_in_the_ending": 1, "outer_planes_before_relaxing": "Mn, O₃ at 0.9 Å, Ti at 1.7 Å, Ti at 2.3 Å", "on_the_relaxed_bare_face": "each element's outermost atom lies at a depth of 0.0 Å for Mn, 0.2 Å for O and 1.0 Å for Ti", "space_group_note": "The group is that without the spins. The cell was relaxed in a magnetic order of lower symmetry.", "note": "The lattice lengths are the unstrained crystal's, and the bare levels the strained film's.", "hse06_gap_eV": 3.33, "r2scan_rvv10_gap_without_spin_orbit_coupling_eV": 1.86, "spin_orbit_coupling_included": false, "bare_ionisation_energy_eV": 5.81, "bare_electron_affinity_eV": 2.48}, "fit": "2 cells of MnTiO₃(0001) on 1 of ZnSiO₃(100), with [1-210] along [001], in 48.1 Å² and 160 atoms; the film is strained by +3.3% and +2.9% in the plane and −1.5% along its normal", "values": {"valence_offset_eV": 1.6, "conduction_offset_eV": -0.62, "work_of_separation_J_per_m2": 1.55, "shortest_distance_across_A": 2.02, "interface_dipole_eV": -0.11, "alignment": "straddling (type I), with the lower conduction edge in MnTiO₃ and the higher valence edge in MnTiO₃"}, "standard_errors": {}, "definitions": {"valence_offset_eV": "The film's valence edge less the substrate's.", "conduction_offset_eV": "The film's conduction edge less the substrate's.", "work_of_separation_J_per_m2": "The energy to part the interface into two relaxed slabs, with the film still strained.", "shortest_distance_across_A": "The shortest distance between an atom of the substrate and one of the film.", "interface_dipole_eV": "How far joining raises the film's levels against the substrate's, from where a common vacuum level puts them."}, "search": ["the learned potential PET-MAD, with D3's dispersion, relaxed 32 placings, and has a work of separation of 2.10 J/m² for this one, against its own bare slabs", "ZnSiO₃ ends, before relaxing and in one cell of its face, in Zn₂, O₆ at 1.2 Å, Si₂ at 1.8 Å, Si₂ at 2.8 Å (the cut goes through a plane of Zn₄, and leaves it partly filled, with Zn₂)", "MnTiO₃ ends, before relaxing and in one cell of its face, in Mn, O₃ at 0.9 Å, Ti at 1.7 Å, Ti at 2.3 Å", "the potential has no spin, and was given Mg in place of Mn"], "other_endings": [], "bonding": "shortest distance across 2.02 Å (Mn–O, the film's atom first); contacts within 1.17 times their covalent radii and 0.7 Å of both atoms' shortest: Mn–O 8.3 per nm² at 2.02–2.28 Å, O–Zn 10.4 per nm² at 2.04–2.18 Å", "magnetism": ["bulk MnTiO₃ is antiferromagnetic, with 4.4 µB on Mn, which came lowest from 8 collinear starts in VASP's r²SCAN before it was relaxed, though another nearly ties with it; longer and non-collinear orders weren't tried, and the real crystal's may differ", "in our DFT code's spheres, which differ from VASP's, its magnetic atoms nearest the interface have 4.0 to 4.1 µB on Mn, against 3.8 µB on Mn at the bare face; inside the slab they have 4.1 µB on Mn", "MnTiO₃'s cells are counted as magnetic ones, and its slab's moments needn't cancel", "with spins started as in the bulk, the joined cell has 0.0 µB, and its parts 0.0"], "moments_of_the_structures_atoms_bohr_magnetons": [-0.0, 0.0, -0.0, 0.0, 0.0, 0.0, -0.0, 0.0, -0.0, -0.0, -0.0, -0.0, -0.0, -0.0, 0.0, 0.0, -0.0, 0.0, 0.0, -0.0, -0.0, 0.0, 0.0, 0.0, 0.0, 0.0, -0.0, -0.0, -0.0, -0.0, -0.0, -0.0, -0.0, -0.0, 0.0, 0.0, 0.0, 0.0, -0.0, -0.0, -0.0, 0.0, -0.0, -0.0, 0.0, -0.0, -0.0, -0.0, -0.0, -0.0, -0.0, -0.0, -0.0, -0.0, -0.0, -0.0, -0.0, -0.0, -0.0, -0.0, -0.0, -0.0, -0.0, -0.0, -0.0, -0.0, -0.0, -0.0, -0.0, -0.0, -0.0, -0.0, -0.02, -0.02, -0.04, -0.03, -0.0, -0.04, -0.0, -0.0, 3.8, 0.03, 0.03, 0.03, 0.05, 0.01, 0.02, 0.02, 0.02, -4.01, 4.08, -0.0, -0.0, -0.0, -0.04, 0.01, -0.0, -0.0, -0.0, -4.08, 4.08, 0.0, 0.0, 0.0, -0.02, 0.01, -0.0, -0.0, -0.0, -4.05, 4.09, -0.0, -0.0, -0.0, -0.01, 0.0, -0.03, -0.02, -0.02, -4.01, 3.8, 0.03, 0.03, 0.03, 0.05, 0.01, 0.02, 0.02, 0.02, -4.01, 4.08, -0.0, -0.0, -0.0, -0.04, 0.01, -0.0, -0.0, -0.0, -4.08, 4.08, 0.0, 0.0, 0.0, -0.02, 0.01, -0.0, -0.0, -0.0, -4.06, 4.07, -0.0, 0.0, -0.0, -0.01, -0.03, -0.02, -0.02, -0.03, -4.06], "structure": {"cell_A": [[5.284, 0.0, 0.0], [0.0, 9.108, 0.0], [0.0, 0.0, 48.0]], "symbols": "Zn Zn O O O O O O Si Si Si Si O O O O O O Zn Zn Zn Zn O O O O O O Si Si Si Si O O O O O O Zn Zn Zn Zn O O O O O O Si Si Si Si O O O O O O Zn Zn Zn Zn O O O O O O Si Si Si Si O O O O O O Zn Zn Mn O O O Ti Ti O O O Mn Mn O O O Ti Ti O O O Mn Mn O O O Ti Ti O O O Mn Mn O O O Ti Ti O O O Mn Mn O O O Ti Ti O O O Mn Mn O O O Ti Ti O O O Mn Mn O O O Ti Ti O O O Mn Mn O O O Ti Ti O O O Mn", "substrate_atoms": 80, "positions_from_the_learned_potential_A": [[5.17, 0.92, 6.67], [0.04, 6.56, 7.01], [0.85, 2.44, 7.01], [3.46, 6.56, 6.97], [3.38, 0.82, 7.15], [0.7, 8.33, 7.21], [4.05, 4.09, 7.29], [1.33, 5.0, 7.25], [0.3, 3.71, 7.73], [2.95, 5.25, 7.71], [3.31, 0.79, 8.73], [0.71, 8.4, 8.85], [4.83, 0.36, 9.3], [2.2, 8.81, 9.31], [0.36, 3.78, 9.37], [2.96, 5.3, 9.35], [2.93, 2.17, 9.49], [0.28, 6.93, 9.4], [1.37, 5.46, 10.54], [4.0, 3.56, 10.51], [1.35, 2.39, 10.5], [3.98, 6.66, 10.47], [2.46, 6.9, 11.62], [5.1, 2.2, 11.62], [4.99, 5.33, 11.64], [2.35, 3.78, 11.64], [0.68, 8.85, 11.81], [3.32, 0.26, 11.81], [2.15, 8.33, 12.3], [4.79, 0.77, 12.3], [4.99, 5.33, 13.27], [2.35, 3.78, 13.27], [1.17, 4.81, 13.76], [3.81, 4.3, 13.76], [2.14, 8.34, 13.93], [4.78, 0.77, 13.93], [4.68, 6.76, 13.95], [2.04, 2.35, 13.95], [3.12, 0.95, 15.05], [0.48, 8.16, 15.05], [3.12, 6.95, 15.05], [0.48, 2.15, 15.05], [4.2, 2.35, 16.16], [1.56, 6.76, 16.16], [1.45, 0.77, 16.17], [4.09, 8.34, 16.17], [2.42, 4.3, 16.34], [5.07, 4.81, 16.34], [3.89, 3.78, 16.83], [1.25, 5.33, 16.83], [1.45, 0.77, 17.8], [4.09, 8.33, 17.8], [2.91, 0.26, 18.3], [0.27, 8.85, 18.3], [3.88, 3.77, 18.46], [1.23, 5.34, 18.46], [1.13, 2.19, 18.5], [3.76, 6.92, 18.52], [4.84, 5.53, 19.59], [2.21, 3.61, 19.57], [4.84, 2.38, 19.57], [2.2, 6.71, 19.62], [0.64, 6.89, 20.73], [3.3, 2.25, 20.71], [3.13, 5.21, 20.68], [0.5, 3.83, 20.67], [4.39, 9.02, 20.84], [1.74, 0.13, 20.91], [0.47, 8.34, 21.44], [3.15, 0.79, 21.38], [3.1, 5.41, 22.3], [0.45, 3.79, 22.27], [4.47, 4.68, 22.9], [1.74, 4.64, 22.91], [0.42, 8.46, 23.05], [3.16, 0.82, 23.02], [3.04, 6.92, 22.7], [0.38, 2.33, 22.93], [3.93, 8.06, 23.9], [4.17, 2.09, 24.22], [0.66, 5.37, 41.33], [1.61, 7.05, 41.2], [4.3, 8.27, 41.2], [1.37, 0.78, 41.2], [3.31, 6.88, 40.46], [0.67, 8.4, 39.92], [2.41, 8.26, 39.09], [4.97, 6.96, 39.1], [2.56, 5.41, 39.09], [0.67, 5.36, 38.17], [3.31, 6.87, 37.58], [4.24, 8.57, 36.71], [1.7, 0.71, 36.69], [1.36, 6.79, 36.72], [0.68, 8.39, 35.91], [0.67, 5.36, 35.35], [5.04, 0.63, 34.54], [2.29, 8.49, 34.56], [5.28, 6.96, 34.53], [3.32, 6.88, 33.68], [0.67, 8.39, 32.92], [4.24, 5.53, 32.06], [1.7, 6.78, 32.04], [4.0, 8.31, 32.07], [0.68, 5.36, 31.26], [3.32, 6.88, 30.7], [5.04, 6.71, 29.9], [2.29, 5.45, 29.91], [2.64, 8.48, 29.89], [0.67, 8.41, 29.09], [0.69, 5.37, 28.39], [1.59, 7.09, 27.54], [4.34, 8.27, 27.54], [1.38, 0.74, 27.57], [3.37, 6.87, 26.72], [0.78, 8.37, 26.25], [2.36, 8.28, 25.36], [4.95, 7.0, 25.38], [2.54, 5.42, 25.48], [1.43, 0.92, 23.91], [3.3, 0.81, 41.33], [4.25, 2.49, 41.2], [1.66, 3.71, 41.2], [4.01, 5.33, 41.2], [0.67, 2.33, 40.46], [3.31, 3.84, 39.92], [5.05, 3.71, 39.09], [2.32, 2.41, 39.1], [5.21, 0.86, 39.09], [3.31, 0.81, 38.17], [0.67, 2.32, 37.58], [1.6, 4.01, 36.71], [4.34, 5.26, 36.69], [4.0, 2.24, 36.72], [3.32, 3.84, 35.91], [3.32, 0.8, 35.35], [2.4, 5.19, 34.54], [4.93, 3.93, 34.56], [2.64, 2.41, 34.53], [0.68, 2.33, 33.68], [3.32, 3.83, 32.92], [1.6, 0.98, 32.06], [4.34, 2.23, 32.04], [1.36, 3.76, 32.07], [3.32, 0.8, 31.26], [0.67, 2.32, 30.7], [2.4, 2.15, 29.9], [4.93, 0.9, 29.91], [5.28, 3.92, 29.89], [3.33, 3.83, 29.08], [3.31, 0.78, 28.36], [4.26, 2.48, 27.59], [1.73, 3.7, 27.54], [4.04, 5.33, 27.57], [0.61, 2.32, 26.77], [3.24, 3.88, 26.19], [5.03, 3.7, 25.47], [2.45, 2.5, 25.25], [0.09, 0.91, 25.4], [0.69, 5.36, 24.66]], "relaxed_positions_A": [[5.17, 0.92, 6.67], [0.04, 6.56, 7.01], [0.85, 2.44, 7.01], [3.46, 6.56, 6.97], [3.38, 0.82, 7.15], [0.7, 8.33, 7.21], [4.05, 4.09, 7.29], [1.33, 5.0, 7.25], [0.3, 3.71, 7.73], [2.95, 5.25, 7.71], [3.31, 0.79, 8.73], [0.71, 8.4, 8.85], [4.83, 0.36, 9.3], [2.2, 8.81, 9.31], [0.36, 3.78, 9.37], [2.96, 5.3, 9.35], [2.93, 2.17, 9.49], [0.28, 6.93, 9.4], [1.37, 5.46, 10.54], [4.0, 3.56, 10.51], [1.35, 2.39, 10.5], [3.98, 6.66, 10.47], [2.46, 6.9, 11.62], [5.1, 2.2, 11.62], [4.99, 5.33, 11.64], [2.35, 3.78, 11.64], [0.68, 8.85, 11.81], [3.32, 0.26, 11.81], [2.15, 8.33, 12.3], [4.79, 0.77, 12.3], [4.99, 5.33, 13.27], [2.35, 3.78, 13.27], [1.17, 4.81, 13.76], [3.81, 4.3, 13.76], [2.14, 8.34, 13.93], [4.78, 0.77, 13.93], [4.68, 6.76, 13.95], [2.04, 2.35, 13.95], [3.12, 0.95, 15.05], [0.48, 8.16, 15.05], [3.12, 6.95, 15.05], [0.48, 2.15, 15.05], [4.2, 2.35, 16.16], [1.56, 6.76, 16.16], [1.45, 0.77, 16.17], [4.09, 8.34, 16.17], [2.42, 4.3, 16.34], [5.07, 4.81, 16.34], [3.89, 3.78, 16.83], [1.25, 5.33, 16.83], [1.45, 0.77, 17.8], [4.09, 8.33, 17.8], [2.91, 0.26, 18.3], [0.27, 8.85, 18.3], [3.88, 3.77, 18.46], [1.23, 5.34, 18.46], [1.14, 2.19, 18.5], [3.77, 6.92, 18.5], [4.84, 5.52, 19.57], [2.21, 3.61, 19.57], [4.84, 2.38, 19.56], [2.2, 6.71, 19.59], [0.65, 6.87, 20.7], [3.3, 2.24, 20.71], [3.13, 5.21, 20.65], [0.5, 3.84, 20.65], [4.39, 9.0, 20.82], [1.73, 0.13, 20.94], [0.46, 8.31, 21.42], [3.15, 0.78, 21.37], [3.09, 5.42, 22.27], [0.44, 3.81, 22.25], [4.47, 4.71, 22.86], [1.77, 4.59, 22.87], [0.38, 8.37, 23.03], [3.22, 0.81, 23.02], [3.0, 6.92, 22.68], [0.32, 2.35, 22.9], [3.89, 8.03, 23.91], [4.13, 2.12, 24.23], [0.66, 5.38, 41.43], [1.61, 7.06, 41.31], [4.3, 8.28, 41.31], [1.37, 0.79, 41.31], [3.31, 6.89, 40.57], [0.67, 8.41, 40.03], [2.41, 8.28, 39.19], [4.97, 6.97, 39.21], [2.57, 5.43, 39.2], [0.67, 5.37, 38.28], [3.31, 6.89, 37.69], [4.24, 8.58, 36.82], [1.7, 0.72, 36.8], [1.36, 6.81, 36.83], [0.68, 8.4, 36.02], [0.68, 5.37, 35.45], [5.04, 0.65, 34.65], [2.29, 8.5, 34.67], [5.28, 6.97, 34.64], [3.32, 6.9, 33.79], [0.68, 8.4, 33.03], [4.24, 5.54, 32.17], [1.7, 6.79, 32.15], [4.0, 8.32, 32.18], [0.68, 5.37, 31.37], [3.32, 6.89, 30.81], [5.04, 6.72, 30.01], [2.29, 5.47, 30.02], [2.64, 8.49, 30.0], [0.68, 8.41, 29.21], [0.69, 5.37, 28.4], [1.61, 7.09, 27.58], [4.36, 8.26, 27.58], [1.37, 0.76, 27.58], [3.34, 6.9, 26.73], [0.76, 8.4, 26.29], [2.38, 8.23, 25.41], [4.94, 7.05, 25.41], [2.58, 5.43, 25.5], [1.39, 0.88, 23.88], [3.31, 0.83, 41.43], [4.26, 2.51, 41.31], [1.66, 3.73, 41.31], [4.02, 5.35, 41.31], [0.67, 2.34, 40.57], [3.31, 3.85, 40.03], [5.05, 3.72, 39.19], [2.33, 2.42, 39.21], [5.21, 0.87, 39.2], [3.32, 0.82, 38.28], [0.67, 2.33, 37.69], [1.6, 4.03, 36.82], [4.35, 5.28, 36.8], [4.0, 2.25, 36.83], [3.32, 3.85, 36.02], [3.32, 0.82, 35.45], [2.4, 5.2, 34.65], [4.94, 3.95, 34.67], [2.64, 2.42, 34.64], [0.68, 2.34, 33.79], [3.32, 3.85, 33.03], [1.6, 0.99, 32.17], [4.35, 2.24, 32.15], [1.36, 3.77, 32.18], [3.32, 0.81, 31.37], [0.68, 2.34, 30.81], [2.4, 2.16, 30.01], [4.94, 0.91, 30.02], [5.28, 3.94, 30.0], [3.34, 3.85, 29.2], [3.33, 0.79, 28.37], [4.29, 2.51, 27.62], [1.73, 3.69, 27.56], [4.03, 5.34, 27.59], [0.64, 2.34, 26.76], [3.27, 3.9, 26.25], [5.03, 3.68, 25.46], [2.45, 2.52, 25.32], [0.04, 0.9, 25.43], [0.7, 5.41, 24.71]], "largest_force_eV_per_A": 0.06}, "notes_on_the_results": {"warnings": ["ZnSiO₃'s bare levels, and so the dipole, are those of its partly filled plane, and may be far from a real surface's. So may the line-up, where the crystals hardly bond.", "In the slab of MnTiO₃, the elements' potentials have shifted from the bulk's by amounts that differ by 0.31 eV, and their mean places its edges.", "The joined cell has rearranged, moving an atom of Mn in MnTiO₃ by 2.0 Å, and another search could end elsewhere.", "Alone, the slab of ZnSiO₃ has rearranged, moving an atom of Zn by 2.8 Å. Its bare levels are that slab's, and the work is measured against it.", "The method joins the film to the table's slab again only where under 0.5 J/m² of work is left, so this joined cell is the search's own, and may not be the lowest. A lower one would have a higher work, and could have another line-up and dipole.", "The comparison with measurements had each search's own bare slabs and joined cell, so it doesn't test a work that is found this way."]}, "run_times": ["structure search with the learned potential PET-MAD and D3 (160 atoms): 426 s on 16 vCPUs (Intel Xeon).", "r²SCAN+rVV10 potentials and edges of a bulk crystal in our DFT code, 2 runs (10 to 20 atoms): 7 to 14 s each on 16 vCPUs (AMD EPYC).", "HSE06 band edges of a bulk crystal in our DFT code, 2 runs (10 to 20 atoms): 13 to 20 s each on 16 vCPUs (AMD EPYC).", "r²SCAN+rVV10 relaxation of a slab in our DFT code, 3 runs (80 to 160 atoms): 53 to 427 s each on 16 vCPUs (AMD EPYC).", "r²SCAN+rVV10 single point of a slab in our DFT code, 3 runs (80 to 160 atoms): 27 to 214 s each on 16 vCPUs (Intel Xeon).", "r²SCAN+rVV10 single point of the table's slab in our DFT code (80 atoms): 18 s on 16 vCPUs (AMD EPYC).", "HSE06 band edges of ZnSiO₃, at listed points and over the zone, in our DFT code (20 atoms): 12 s on 16 vCPUs (AMD EPYC).", "HSE06 band edges of MnTiO₃, at listed points and over the zone, in our DFT code (10 atoms): 72 s on 16 vCPUs (Intel Xeon)."]}